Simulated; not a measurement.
{"series": "Adsorption of ethyl compounds, EtX, on chlorinated monoclinic HfO₂(-111), with 2.3 terminal Cl and 6.9 bridging Cl per nm², beyond DFT", "what_changes": "the head group X", "about": "These values are gathered from the members' own records, and the series may have further members that aren't given here. A pair of members is compared in the methods that have both. The methods disagree on it if two put it in opposite orders, each by more than any stated margin, and it's otherwise too close to tell if one is within that margin. Signs are counted likewise. A percentage is null where the mean size is within the margin. Agreement between methods doesn't show that they're right.", "quantities": [{"quantity": "adsorption energy, in eV", "methods_and_checks": ["Plane-wave PAW DFT, with one adsorbate in a periodic slab's cell. A learned potential proposed the poses, r²SCAN+rVV10 relaxed the best, and the other functionals took its lowest structure, which they relaxed again on metals and left as it was elsewhere, so another form may be lower in them. Each value is for the lowest structure found in which the adsorbate stays whole, counted from the clean slab and the free adsorbate, and is negative for binding. A member that reacted in every start, or in effect in its lowest structure, is missing. Reactions weren't searched for and no barrier was calculated, so a member with no remark on a lower product may be only metastable too. Members can also differ in their cell, as each one's coverage shows, and unlike surfaces in their slab's thickness and in how fully they're ended. The methods beyond DFT are single points on r²SCAN+rVV10's structures. The RPA takes the whole slab and PBEsol's orbitals, and rSE adds renormalised single excitations. A CCSD(T)-corrected value is RPA+rSE's on the slab, or failing that r²SCAN+rVV10's, plus CCSD(T)'s difference from it on a capped cluster."], "members": [{"member": "EtOH", "note": "0.8 per nm²; O bonded to the surface's Hf at 2.41 Å, hydrogen-bonded; in r²SCAN+rVV10 its class is unchecked against measurements; in RPA+rSE its class is unchecked against measurements", "RPA+rSE": -0.68, "RPA": -0.52, "r²SCAN+rVV10": -0.61, "rev-vdW-DF2": -0.51, "RPBE-D3": -0.35, "HSE06-D3": -0.58, "ωB97M-V": -0.64}, {"member": "EtSH", "note": "0.8 per nm²; hydrogen-bonded; in r²SCAN+rVV10 its class is unchecked against measurements; in RPA+rSE its class is unchecked against measurements", "RPA+rSE": -0.43, "RPA": -0.31, "r²SCAN+rVV10": -0.42, "rev-vdW-DF2": -0.38, "RPBE-D3": -0.4, "HSE06-D3": -0.52, "ωB97M-V": -0.46}], "agreement": {"margin": 0.05, "all methods": {"on_each_member's_sign": {"agree": 2, "disagree": 0}, "on_each_pair's_order": {"agree": 0, "disagree": 0, "too_close_to_tell": 1}}, "RPA against RPA+rSE": {"on_each_member's_sign": {"agree": 2, "disagree": 0}, "on_each_pair's_order": {"agree": 1, "disagree": 0}, "mean_difference": 0.14, "mean_absolute_difference_as_percent_of_the_mean_size": 25.2, "mean_absolute_difference_in_changes_between_members_as_percent_of_their_mean_size": 16.0}, "r²SCAN+rVV10 against RPA+rSE": {"on_each_member's_sign": {"agree": 2, "disagree": 0}, "on_each_pair's_order": {"agree": 1, "disagree": 0}, "mean_difference": 0.04, "mean_absolute_difference_as_percent_of_the_mean_size": 7.2, "mean_absolute_difference_in_changes_between_members_as_percent_of_their_mean_size": 24.0}, "rev-vdW-DF2 against RPA+rSE": {"on_each_member's_sign": {"agree": 2, "disagree": 0}, "on_each_pair's_order": {"agree": 1, "disagree": 0}, "mean_difference": 0.11, "mean_absolute_difference_as_percent_of_the_mean_size": 19.8, "mean_absolute_difference_in_changes_between_members_as_percent_of_their_mean_size": 48.0}, "RPBE-D3 against RPA+rSE": {"on_each_member's_sign": {"agree": 2, "disagree": 0}, "on_each_pair's_order": {"agree": 0, "disagree": 0, "too_close_to_tell": 1}, "mean_difference": 0.18, "mean_absolute_difference_as_percent_of_the_mean_size": 32.4, "mean_absolute_difference_in_changes_between_members_as_percent_of_their_mean_size": 120.0}, "HSE06-D3 against RPA+rSE": {"on_each_member's_sign": {"agree": 2, "disagree": 0}, "on_each_pair's_order": {"agree": 1, "disagree": 0}, "mean_difference": 0.005, "mean_absolute_difference_as_percent_of_the_mean_size": 17.1, "mean_absolute_difference_in_changes_between_members_as_percent_of_their_mean_size": 76.0}, "ωB97M-V against RPA+rSE": {"on_each_member's_sign": {"agree": 2, "disagree": 0}, "on_each_pair's_order": {"agree": 1, "disagree": 0}, "mean_difference": 0.005, "mean_absolute_difference_as_percent_of_the_mean_size": 6.3, "mean_absolute_difference_in_changes_between_members_as_percent_of_their_mean_size": 28.0}}}]}